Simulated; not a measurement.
{"formula": "AcWN3", "space_group": "R3c", "property": "band gap", "method": {"name": "HSE06, without phonons or spin–orbit coupling, but for the values that name the coupling", "program": "dft", "known_error": "In our tests on 150 semiconductors to which it gave 1 to 4 eV, HSE06 missed the measured gap by 0.3 eV on average, and was up to about 1 eV too narrow in ionic ones."}, "notes": ["HSE06's band edges were sought on its k-mesh, at points where the ground state's bands lie at or near their edges, and where its own levels pointed to a narrower gap. So a place that symmetry doesn't fix is usually taken from those bands, and is only rough.", "The change that spin–orbit coupling makes to the gap is from HSE06 made self-consistent with it.", "In our tests on 16 gaps under 4 eV, HSE06 with the coupling was 0.2 eV narrower than measured on average, and it can be 1 eV narrower in an ionic crystal.", "Coordinates of k are in the reciprocal axes of the conventional cell."], "caution": "The crystal's structure or ground state is in some doubt; see the notes after the results.", "structure": {"cell": {"a": 5.755, "c": 14.215}, "sites": [["Ac", "6a", 0, 0, 0], ["W", "6a", 0, 0, 0.2453], ["N", "18b", -0.0008, 0.4827, 0.0171]], "relaxed_in": "r²SCAN", "starting_structure": "a guess, made by putting other elements into another crystal's structure, and relaxing or resizing it with learned potentials"}, "values": {"band_gap_eV": 1.84, "gap_type": "indirect", "valence_top_at": "Γ", "conduction_bottom_at": "near k = (0, 0.17, 0.14)", "least_direct_gap_eV": 1.94, "least_direct_gap_at": "near k = (0, 0.15, 0.23)", "band_gap_with_spin_orbit_eV": 1.72, "least_direct_gap_with_spin_orbit_eV": 1.84}, "ground_state": {"method": "r²SCAN", "program": "dft", "energy_above_hull_meV_per_atom": 0, "band_gap_eV": 1.31, "band_gap_with_spin_orbit_eV": 1.18, "magnetic_order": "none"}, "notes_on_the_results": {"notes": ["At their nearest, the two edges' k-points lie 0.22 Å⁻¹ apart.", "The remaining notes are on the crystal's structure and ground state.", "Learned potentials relaxed some other structures of this formula and put them higher, and DFT didn't calculate them, so one may still be lower."]}, "run_times": {"this_property": ["HSE06 single point with band energies, 2 runs (10 atoms): 20 s (3×3×3 k-mesh, bands at 3 k-points) and 50 s (5×5×5 k-mesh, bands at 4 k-points) on 16 vCPUs (AMD EPYC).", "HSE06+SOC single point with band energies (10 atoms, 3×3×3 k-mesh, bands at 3 k-points): 4.6 min on 32 vCPUs (AMD EPYC).", "Together these used 2.8 vCPU-hours."]}}